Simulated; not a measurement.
{"reaction": "Co(iPr-amd)2 + H → Co(CH3CH(CH2)NC(CH3)NCH(CH3)CH3)(iPr-amd) + H2", "what": "Abstraction in the gas: H takes H from C.", "abbreviations": {"iPr-amd": "N,N'-diisopropylacetamidinate, C8H17N2"}, "about": "One reaction of two uncharged molecules in the gas. The first is a precursor for atomic layer or chemical vapour deposition, a fragment of one or the product of its earlier exchanges, and the other a co-reactant, etchant, by-product or radical that it may meet. Such reactions run where doses overlap, and are only analogues of those on a surface. The reaction was listed by rule, so the same pair may react faster in another way, and its molecules may never have been made. Each is taken as a monomer, though some, such as BH3 and many of Al's, dimerise. Formulas show which atoms are joined, and no multiple bonds.", "method": {"program": "PySCF 2.15.1, in Gaussian basis sets with density fitting. Elements beyond Kr have scalar-relativistic core potentials, and lighter ones no relativity.", "search": "The learned potential OrbMol-v2 searched each molecule's shapes, conformers and spins. It sought the path from random guesses with the bonds half made, and by drawing the free molecules together, and followed each saddle down on both sides. Isomers of one complex are taken to interconvert freely.", "structures": "The lowest few forms of each molecule and the lowest path's saddles were relaxed in ωB97X-D3(BJ), in def2-TZVP with def2-SVP on C and H. So were that path's intermediates, and the reactants' complex and the deepest one where the potential binds them by over 34 kJ/mol, in one whole spin. That functional also gave the harmonic vibrations (by finite differences), the dipoles, the Mayer bond orders and the Hirshfeld charges, whose free atoms are spherical, spin-restricted Hartree–Fock ones."}, "no_result": "Co(CH3CH(CH2)NC(CH3)NCH(CH3)CH3)(iPr-amd) has no result, as its calculation crashed, or ran out of time or memory. So no path was sought.", "run_times": ["search over shapes, conformers and spins, with the learned potential OrbMol-v2, 2 runs (54 to 55 atoms): 738 to 891 s each on 16 vCPUs (AMD EPYC, Intel Xeon).", "a molecule's relaxations in PySCF, with no result as it passed its time limit, 2 runs: 60,004 s each on 32 vCPUs (AMD EPYC).", "ωB97X-D3(BJ) relaxations and vibrations, and single points in four functionals, in PySCF (55 atoms): 43,098 s on 60 vCPUs (AMD EPYC).", "ωB97X-D3(BJ) relaxations and vibrations, and single points in four functionals, in PySCF, 2 runs (1 to 2 atoms): 3 to 8 s each on 4 vCPUs (AMD EPYC).", "a molecule's relaxations in PySCF, with no result as it passed its time limit: 60,004 s on 60 vCPUs (AMD EPYC).", "search over shapes, conformers and spins, with the learned potential OrbMol-v2 (2 atoms): 12 s on 4 vCPUs (Intel Xeon)."]}